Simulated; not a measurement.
{"formula": "Ra5TeS4", "space_group": "C2/m", "property": "Bader charges", "method": {"name": "r²SCAN+rVV10, with Bader's analysis of the density", "program": "our DFT code", "known_error": "In our tests on over 100 crystals, our DFT code's and VASP's mean charges of an element differed by 0.01 e in the median, and by about 0.3 e at most, in perchlorates, where our DFT code's match a calculation with all the electrons."}, "notes": ["A Bader charge is not an oxidation state: in a salt it's usually smaller, and in an alloy it also counts how the atoms share the space.", "Our own script averages the atoms' charges, and gives any maximum of the density on a bond between two like atoms of a non-metal or metalloid to those atoms.", "The values leave out spin–orbit coupling.", "The remaining notes are on the crystal's structure and ground state.", "Nearly all the compounds of Ra from which the hull is built are copies of like elements' compounds, so a missing competing phase is likelier than usual.", "The gap in r²SCAN+rVV10 is typically 20 to 30% too narrow, by our tests.", "With spin–orbit coupling a gap in r²SCAN+rVV10 is usually too narrow, so it needn't be nearer the real one than the gap without."], "values": {"mean_charges_e": {"Ra": 1.48, "Te": -1.41, "S": -1.5}, "mean_basin_volumes_Å3": {"Ra": 33.0, "Te": 53.1, "S": 39.9}}, "structure": {"cell": {"a": 15.722, "b": 4.739, "c": 11.642, "beta": 119.46}, "sites": [["Ra", "2a", 0, 0, 0], ["Ra", "4i", 0.2046, 0, 0.8124], ["Ra", "4i", 0.3911, 0, 0.6099], ["Te", "2c", 0, 0, 0.5], ["S", "4i", 0.2023, 0, 0.2936], ["S", "4i", 0.4033, 0, 0.1001]], "relaxed_in": "r²SCAN+rVV10", "starting_structure": "a guess, made by putting other elements into another crystal's structure, with its cell estimated from like compounds, by learned potentials and a fit to DFT's volumes"}, "ground_state": {"method": "r²SCAN+rVV10", "program": "our DFT code", "energy_above_hull_meV_per_atom": 26, "magnetic_order": "none"}, "run_times": {"this_property": ["Our DFT code, r²SCAN+rVV10 single point with Bader charges (10 atoms, 108 k-points): 21 s on 16 vCPUs (Intel Xeon)."]}}